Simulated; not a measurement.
{"formula": "PdPO4·H2O", "space_group": "C2/c", "property": "effective masses", "method": {"name": "r²SCAN without spin–orbit coupling or phonons, as the bare bands' conductivity masses, averaged over each edge's carriers at 300 K", "program": "The DFT code and BoltzTraP2 26.3.1"}, "notes": ["A carrier's mass is the harmonic mean over directions.", "The distance to the next band is the least at one k-point, among the states within 0.1 eV of the edge.", "The moments are held in their order, which a real crystal may have lost at 300 K. Another order, even of nearly the same energy, can halve or double a heavy mass.", "The remaining notes are on the crystal's structure and ground state.", "r²SCAN can choose the wrong magnetic order, or give one to a crystal that really has none."], "caution": "Some of these results are doubtful; see the notes after them.", "values": {"electron_mass_mₑ": 4.4, "electron_masses_by_direction_mₑ": {"at 4° from [101]": 1.9, "along b": 12, "at 9° from [10−1]": 17}, "electron_density_of_states_mass_mₑ": 7.1, "effective_density_of_conduction_states_at_300_K_per_cm3": 4.7e+20, "distance_to_the_next_conduction_band_of_its_spin_eV": 0.0, "hole_mass_mₑ": 4.2, "hole_masses_by_direction_mₑ": {"along b": 3.1, "at 3° from the normal to the ab plane": 3.2, "at 3° from a": 13}, "hole_density_of_states_mass_mₑ": 6.5, "effective_density_of_valence_states_at_300_K_per_cm3": 4.2e+20, "distance_to_the_next_valence_band_of_its_spin_eV": 0.0}, "structure": {"cell": {"a": 6.931, "b": 7.553, "c": 7.466, "beta": 112.26}, "sites": [["Pd", "4c", 0.25, 0.25, 0], ["H", "8f", 0.0901, 0.0298, 0.7047], ["P", "4e", 0, 0.4197, 0.25], ["O", "4e", 0, 0.8942, 0.25], ["O", "8f", 0.0161, 0.304, 0.0873], ["O", "8f", 0.1999, 0.4653, 0.8297]], "relaxed_in": "r²SCAN", "starting_structure": "a guess, made by putting other elements into another crystal's structure, and relaxing or resizing it with learned potentials"}, "ground_state": {"method": "r²SCAN", "program": "dft", "energy_above_hull_meV_per_atom": 0, "magnetic_order": "antiferromagnetic"}, "notes_on_the_results": {"notes": ["The gap of these bands, 1.24 eV, is well under HSE06's, 2.75, so their edges may be other states than the real ones, or have other shapes.", "The magnetic cell is twice as large as the crystal's primitive cell. That folds the bands, so the next band can be the same one, brought from another wavevector.", "The remaining notes are on the crystal's structure and ground state.", "Without a U, the gap in r²SCAN of a compound with moments on an open d shell can be several times too narrow."], "on_the_method": {"known_error": "We have no test on magnets or on bands as narrow as its electrons' and holes', whose masses depend strongly on the functional, and whose real carriers often hop as small polarons."}}, "run_times": {"this_property": ["r²SCAN single point with band energies, 7 runs (36 atoms, 120 k-points, spin-polarised): from 13 s (bands at 12 k-points) to 1.9 min (bands at 320 k-points) on 16 vCPUs, summing to 6.3 min.", "BoltzTraP2, band interpolation and Boltzmann transport (36 atoms, 16 bands, 508 irreducible k-points): 26 s on 4 vCPUs (AMD EPYC).", "Together these used 1.7 vCPU-hours."]}}